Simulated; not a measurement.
{"series": "Adsorption of the compounds M(NMe2)4 on bare AlN(10-10)", "what_changes": "the central atom M", "about": "These values are gathered from the members' own records, and the series may have further members that aren't given here. A pair of members is compared in the methods that have both. The methods disagree on it if two put it in opposite orders, each by more than any stated margin, and it's otherwise too close to tell if one is within that margin. Signs are counted likewise. A percentage is null where the mean size is within the margin. Agreement between methods doesn't show that they're right.", "quantities": [{"quantity": "adsorption energy, in eV", "methods_and_checks": ["Plane-wave PAW DFT, with one adsorbate in a periodic slab's cell. A learned potential proposed the poses, r²SCAN+rVV10 relaxed the best, and the other functionals took its lowest structure, which they relaxed again on metals and left as it was elsewhere, so another form may be lower in them. Each value is for the lowest structure found in which the adsorbate stays whole, counted from the clean slab and the free adsorbate, and is negative for binding. A member that reacted in every start, or in effect in its lowest structure, is missing. Reactions weren't searched for and no barrier was calculated, so a member with no remark on a lower product may be only metastable too. Members can also differ in their cell, as each one's coverage shows, and unlike surfaces in their slab's thickness and in how fully they're ended."], "members": [{"member": "Ti(NMe2)4", "note": "0.6 per nm²; Ti bonded to the surface's N at 2.03 Å, with 2 Ti–N bonds much stretched; its class is unchecked against measurements; its own record has a doubt", "r²SCAN+rVV10": -4.73, "rev-vdW-DF2": -4.2, "RPBE-D3": -4.44, "HSE06-D3": -5.11, "ωB97M-V": -4.99}, {"member": "Sn(NMe2)4", "note": "0.6 per nm²; N bonded to the surface's Al at 1.91 Å; the search also met a lower product of a reaction, at -6.43 eV in r²SCAN+rVV10; its class is unchecked against measurements", "r²SCAN+rVV10": -5.32, "rev-vdW-DF2": -4.82, "RPBE-D3": -4.88, "HSE06-D3": -5.64, "ωB97M-V": -5.52}, {"member": "Hf(NMe2)4", "note": "0.6 per nm²; Hf bonded to the surface's N at 2.24 Å, with 2 Hf–N bonds much stretched; its class is unchecked against measurements; its own record has a doubt", "r²SCAN+rVV10": -5.75, "rev-vdW-DF2": -5.17, "RPBE-D3": -5.2, "HSE06-D3": -6.2, "ωB97M-V": -6.18}], "agreement": {"margin": 0.05, "all methods": {"on_each_member's_sign": {"agree": 3, "disagree": 0}, "on_each_pair's_order": {"agree": 3, "disagree": 0}}, "rev-vdW-DF2 against r²SCAN+rVV10": {"on_each_member's_sign": {"agree": 3, "disagree": 0}, "on_each_pair's_order": {"agree": 3, "disagree": 0}, "mean_difference": 0.537, "mean_absolute_difference_as_percent_of_the_mean_size": 10.2, "mean_absolute_difference_in_changes_between_members_as_percent_of_their_mean_size": 7.8}, "RPBE-D3 against r²SCAN+rVV10": {"on_each_member's_sign": {"agree": 3, "disagree": 0}, "on_each_pair's_order": {"agree": 3, "disagree": 0}, "mean_difference": 0.427, "mean_absolute_difference_as_percent_of_the_mean_size": 8.1, "mean_absolute_difference_in_changes_between_members_as_percent_of_their_mean_size": 25.5}, "HSE06-D3 against r²SCAN+rVV10": {"on_each_member's_sign": {"agree": 3, "disagree": 0}, "on_each_pair's_order": {"agree": 3, "disagree": 0}, "mean_difference": -0.383, "mean_absolute_difference_as_percent_of_the_mean_size": 7.3, "mean_absolute_difference_in_changes_between_members_as_percent_of_their_mean_size": 12.7}, "ωB97M-V against r²SCAN+rVV10": {"on_each_member's_sign": {"agree": 3, "disagree": 0}, "on_each_pair's_order": {"agree": 3, "disagree": 0}, "mean_difference": -0.297, "mean_absolute_difference_as_percent_of_the_mean_size": 5.6, "mean_absolute_difference_in_changes_between_members_as_percent_of_their_mean_size": 22.5}}}]}